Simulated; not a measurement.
{"formula": "RaSbO2Cl", "space_group": "Cmcm", "property": "effective masses", "method": {"name": "r²SCAN without spin–orbit coupling or phonons, as the bare bands' conductivity masses, averaged over each edge's carriers at 300 K", "program": "The DFT code and BoltzTraP2 26.3.1"}, "notes": ["A carrier's mass is the harmonic mean over directions.", "The distance to the next band is the least at one k-point, among the states within 0.1 eV of the edge.", "Spin–orbit coupling on its heavy atoms can change the masses markedly.", "Coordinates of k are in the reciprocal axes of the conventional cell.", "The remaining notes are on the crystal's structure and ground state.", "Nearly all the compounds of Ra from which the hull is built are copies of like elements' compounds, so a missing competing phase is likelier than usual.", "The gap in r²SCAN is typically 20 to 30% too narrow, by our tests."], "caution": "Some of these results are doubtful; see the notes after them.", "values": {"electron_mass_mₑ": 0.84, "electron_masses_by_direction_mₑ": {"along c": 0.49, "along a": 0.95, "along b": 2.1}, "electron_density_of_states_mass_mₑ": 1.5, "effective_density_of_conduction_states_at_300_K_per_cm3": 4.6e+19, "conduction_bottom_at": "near k = (0.39, 0, 0)", "distance_to_the_next_conduction_band_eV": 1.13, "hole_mass_mₑ": 3.5, "hole_masses_by_direction_mₑ": {"along c": 2.3, "along a": 2.6, "along b": 27}, "hole_density_of_states_mass_mₑ": 6.1, "effective_density_of_valence_states_at_300_K_per_cm3": 3.8e+20, "valence_top_at": "zone-boundary point k = (0.5, 0.5, 0)", "distance_to_the_next_valence_band_eV": 1.18}, "structure": {"cell": {"a": 5.993, "b": 13.448, "c": 5.574}, "sites": [["Ra", "4c", 0, 0.1295, 0.25], ["Sb", "4c", 0, 0.4345, 0.25], ["O", "8e", 0.2876, 0, 0], ["Cl", "4c", 0, 0.7482, 0.25]], "relaxed_in": "r²SCAN", "starting_structure": "a guess, made by putting other elements into another crystal's structure, with its cell estimated from like compounds, by learned potentials and a fit to DFT's volumes"}, "ground_state": {"method": "r²SCAN", "program": "dft", "energy_above_hull_meV_per_atom": 0, "magnetic_order": "none"}, "notes_on_the_results": {"notes": ["The valence band comes within 0.02 eV of its top at a point near k = (0.39, 0, 0) too."], "on_the_method": {"known_error": "We have no test on bands as narrow as its holes', whose masses depend strongly on the functional, and whose real carriers often hop as small polarons, while in our tests the electrons' masses of 12 semiconductors were 8% off HSE06's."}}, "run_times": {"this_property": ["r²SCAN single point with band energies, 2 runs (10 atoms, 48 k-points): 13 s (bands at 2 k-points) and 28 s (bands at 50 k-points) on 4 vCPUs (Intel Xeon).", "r²SCAN single point with band energies, 4 runs (10 atoms, 48 k-points): from 17 s (bands at 200 k-points) to 32 s (bands at 320 k-points) on 16 vCPUs (Intel Xeon), summing to 1.7 min.", "BoltzTraP2, band interpolation and Boltzmann transport (10 atoms, 2 bands, 471 irreducible k-points): 3 s on 4 vCPUs (Intel Xeon).", "Together these used 30 vCPU-minutes."]}}